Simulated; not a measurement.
{"series": "The (111) films of Ta (bcc)", "what_changes": "the thickness", "about": "These values are gathered from the members' own records, and the series may have further members that aren't given here. A pair of members is compared in the methods that have both. The methods disagree on it if two put it in opposite orders, each by more than any stated margin, and it's otherwise too close to tell if one is within that margin. Signs are counted likewise. A percentage is null where the mean size is within the margin. Agreement between methods doesn't show that they're right.", "quantities": [{"quantity": "the ballistic conductance per area along [10-1], in 1/(fΩ m²)", "methods_and_checks": ["Plane-wave DFT in VASP, for perfect, free-standing cuts through the crystal, relaxed in r²SCAN in their shortest repeat, and scaled to each other method's lattice. PBEsol+SOC has spin–orbit coupling. Sizes are nominal. The ballistic conductance counts the open channels at 300 K, and isn't a resistivity. It hasn't been checked against measurements."], "members": [{"member": "0.48 nm, of Ta5", "note": "It has moments in r²SCAN, unlike the bulk in these runs. r²SCAN tends to overestimate a metal's moments, so they may be too large or spurious. The methods differ by over half on the largest moment, which is part of their spread.", "r²SCAN": 0.618, "PBEsol": 0.811, "RPBE": 0.761, "PBEsol+SOC": 0.638}, {"member": "0.67 nm, of Ta7", "note": "It has moments in r²SCAN, unlike the bulk in these runs. r²SCAN tends to overestimate a metal's moments, so they may be too large or spurious. The methods differ by over half on the largest moment, which is part of their spread.", "r²SCAN": 0.472, "PBEsol": 0.707, "RPBE": 0.69, "PBEsol+SOC": 0.674}, {"member": "1.15 nm, of Ta12", "note": "It has moments in r²SCAN, unlike the bulk in these runs. r²SCAN tends to overestimate a metal's moments, so they may be too large or spurious. The methods differ by over half on the largest moment, which is part of their spread.", "r²SCAN": 0.401, "PBEsol": 0.607, "RPBE": 0.567, "PBEsol+SOC": 0.535}, {"member": "1.81 nm, of Ta19", "note": "It has moments in r²SCAN, unlike the bulk in these runs. r²SCAN tends to overestimate a metal's moments, so they may be too large or spurious. The methods differ by over half on the largest moment, which is part of their spread.", "r²SCAN": 0.6, "PBEsol": 0.728, "RPBE": 0.714, "PBEsol+SOC": 0.681}, {"member": "2.96 nm, of Ta31", "note": "It has moments in r²SCAN, unlike the bulk in these runs. r²SCAN tends to overestimate a metal's moments, so they may be too large or spurious. The methods differ by over half on the largest moment, which is part of their spread.", "r²SCAN": 0.761, "PBEsol": 0.789, "RPBE": 0.783, "PBEsol+SOC": 0.778}], "agreement": {"margin": 0.05, "all methods": {"on_each_member's_sign": {"agree": 5, "disagree": 0}, "on_each_pair's_order": {"agree": 6, "disagree": 0, "too_close_to_tell": 4}}, "PBEsol against r²SCAN": {"on_each_member's_sign": {"agree": 5, "disagree": 0}, "on_each_pair's_order": {"agree": 7, "disagree": 0, "too_close_to_tell": 3}, "mean_difference": 0.158, "mean_absolute_difference_as_percent_of_the_mean_size": 27.7, "mean_absolute_difference_in_changes_between_members_as_percent_of_their_mean_size": 56.8}, "RPBE against r²SCAN": {"on_each_member's_sign": {"agree": 5, "disagree": 0}, "on_each_pair's_order": {"agree": 7, "disagree": 0, "too_close_to_tell": 3}, "mean_difference": 0.133, "mean_absolute_difference_as_percent_of_the_mean_size": 23.2, "mean_absolute_difference_in_changes_between_members_as_percent_of_their_mean_size": 51.3}, "PBEsol+SOC against r²SCAN": {"on_each_member's_sign": {"agree": 5, "disagree": 0}, "on_each_pair's_order": {"agree": 7, "disagree": 0, "too_close_to_tell": 3}, "mean_difference": 0.0908, "mean_absolute_difference_as_percent_of_the_mean_size": 15.9, "mean_absolute_difference_in_changes_between_members_as_percent_of_their_mean_size": 55.9}}}, {"quantity": "the ballistic conductance per area along [1-21], in 1/(fΩ m²)", "methods_and_checks": ["Plane-wave DFT in VASP, for perfect, free-standing cuts through the crystal, relaxed in r²SCAN in their shortest repeat, and scaled to each other method's lattice. PBEsol+SOC has spin–orbit coupling. Sizes are nominal. The ballistic conductance counts the open channels at 300 K, and isn't a resistivity. It hasn't been checked against measurements."], "members": [{"member": "0.48 nm, of Ta5", "note": "It has moments in r²SCAN, unlike the bulk in these runs. r²SCAN tends to overestimate a metal's moments, so they may be too large or spurious. The methods differ by over half on the largest moment, which is part of their spread.", "r²SCAN": 0.623, "PBEsol": 0.822, "RPBE": 0.776, "PBEsol+SOC": 0.651}, {"member": "0.67 nm, of Ta7", "note": "It has moments in r²SCAN, unlike the bulk in these runs. r²SCAN tends to overestimate a metal's moments, so they may be too large or spurious. The methods differ by over half on the largest moment, which is part of their spread.", "r²SCAN": 0.468, "PBEsol": 0.69, "RPBE": 0.676, "PBEsol+SOC": 0.659}, {"member": "1.15 nm, of Ta12", "note": "It has moments in r²SCAN, unlike the bulk in these runs. r²SCAN tends to overestimate a metal's moments, so they may be too large or spurious. The methods differ by over half on the largest moment, which is part of their spread.", "r²SCAN": 0.397, "PBEsol": 0.608, "RPBE": 0.572, "PBEsol+SOC": 0.535}, {"member": "1.81 nm, of Ta19", "note": "It has moments in r²SCAN, unlike the bulk in these runs. r²SCAN tends to overestimate a metal's moments, so they may be too large or spurious. The methods differ by over half on the largest moment, which is part of their spread.", "r²SCAN": 0.603, "PBEsol": 0.724, "RPBE": 0.716, "PBEsol+SOC": 0.678}, {"member": "2.96 nm, of Ta31", "note": "It has moments in r²SCAN, unlike the bulk in these runs. r²SCAN tends to overestimate a metal's moments, so they may be too large or spurious. The methods differ by over half on the largest moment, which is part of their spread.", "r²SCAN": 0.757, "PBEsol": 0.791, "RPBE": 0.788, "PBEsol+SOC": 0.78}], "agreement": {"margin": 0.05, "all methods": {"on_each_member's_sign": {"agree": 5, "disagree": 0}, "on_each_pair's_order": {"agree": 6, "disagree": 0, "too_close_to_tell": 4}}, "PBEsol against r²SCAN": {"on_each_member's_sign": {"agree": 5, "disagree": 0}, "on_each_pair's_order": {"agree": 7, "disagree": 0, "too_close_to_tell": 3}, "mean_difference": 0.157, "mean_absolute_difference_as_percent_of_the_mean_size": 27.6, "mean_absolute_difference_in_changes_between_members_as_percent_of_their_mean_size": 53.3}, "RPBE against r²SCAN": {"on_each_member's_sign": {"agree": 5, "disagree": 0}, "on_each_pair's_order": {"agree": 7, "disagree": 0, "too_close_to_tell": 3}, "mean_difference": 0.136, "mean_absolute_difference_as_percent_of_the_mean_size": 23.9, "mean_absolute_difference_in_changes_between_members_as_percent_of_their_mean_size": 47.5}, "PBEsol+SOC against r²SCAN": {"on_each_member's_sign": {"agree": 5, "disagree": 0}, "on_each_pair's_order": {"agree": 7, "disagree": 0, "too_close_to_tell": 3}, "mean_difference": 0.091, "mean_absolute_difference_as_percent_of_the_mean_size": 16.0, "mean_absolute_difference_in_changes_between_members_as_percent_of_their_mean_size": 51.0}}}, {"quantity": "the excess energy over the bulk and any surplus element, for the nominal surface, as a mean of both faces, in J/m²", "methods_and_checks": ["Plane-wave DFT in VASP, for perfect, free-standing cuts through the crystal, relaxed in r²SCAN in their shortest repeat, and scaled to each other method's lattice. PBEsol+SOC has spin–orbit coupling. Sizes are nominal. The ballistic conductance counts the open channels at 300 K, and isn't a resistivity. It hasn't been checked against measurements."], "members": [{"member": "0.48 nm, of Ta5", "note": "It has moments in r²SCAN, unlike the bulk in these runs. r²SCAN tends to overestimate a metal's moments, so they may be too large or spurious. The methods differ by over half on the largest moment, which is part of their spread.", "r²SCAN": 2.93, "PBEsol": 3.01, "RPBE": 2.58}, {"member": "0.67 nm, of Ta7", "note": "It has moments in r²SCAN, unlike the bulk in these runs. r²SCAN tends to overestimate a metal's moments, so they may be too large or spurious. The methods differ by over half on the largest moment, which is part of their spread.", "r²SCAN": 2.97, "PBEsol": 3.05, "RPBE": 2.63}, {"member": "1.15 nm, of Ta12", "note": "It has moments in r²SCAN, unlike the bulk in these runs. r²SCAN tends to overestimate a metal's moments, so they may be too large or spurious. The methods differ by over half on the largest moment, which is part of their spread.", "r²SCAN": 2.91, "PBEsol": 2.99, "RPBE": 2.57}, {"member": "1.81 nm, of Ta19", "note": "It has moments in r²SCAN, unlike the bulk in these runs. r²SCAN tends to overestimate a metal's moments, so they may be too large or spurious. The methods differ by over half on the largest moment, which is part of their spread.", "r²SCAN": 2.92, "PBEsol": 3.01, "RPBE": 2.59}, {"member": "2.96 nm, of Ta31", "note": "It has moments in r²SCAN, unlike the bulk in these runs. r²SCAN tends to overestimate a metal's moments, so they may be too large or spurious. The methods differ by over half on the largest moment, which is part of their spread.", "r²SCAN": 2.93, "PBEsol": 3.0, "RPBE": 2.59}], "agreement": {"margin": 0.03, "all methods": {"on_each_member's_sign": {"agree": 5, "disagree": 0}, "on_each_pair's_order": {"agree": 4, "disagree": 0, "too_close_to_tell": 6}}, "PBEsol against r²SCAN": {"on_each_member's_sign": {"agree": 5, "disagree": 0}, "on_each_pair's_order": {"agree": 4, "disagree": 0, "too_close_to_tell": 6}, "mean_difference": 0.08, "mean_absolute_difference_as_percent_of_the_mean_size": 2.7, "mean_absolute_difference_in_changes_between_members_as_percent_of_their_mean_size": null}, "RPBE against r²SCAN": {"on_each_member's_sign": {"agree": 5, "disagree": 0}, "on_each_pair's_order": {"agree": 4, "disagree": 0, "too_close_to_tell": 6}, "mean_difference": -0.34, "mean_absolute_difference_as_percent_of_the_mean_size": 11.6, "mean_absolute_difference_in_changes_between_members_as_percent_of_their_mean_size": null}}}]}